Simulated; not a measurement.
{"material": "R3m InSe(0001) on F-43m CdS(111)A", "family": "junctions of semiconductors and insulators", "design": {"substrate": "CdS F-43m", "film": "InSe R3m", "fit": 1}, "method": "One abrupt interface between two stoichiometric slabs in vacuum, at 0 K, with the film strained to the substrate. Indices are on the axes of each space group's standard setting. Each crystal was relaxed beforehand in r²SCAN+rVV10 in VASP. The learned potential PET-MAD ranked its faces and endings, and with D3 chose the arrangement, and but for magnetic metals and some other magnets set the film's thinning and inner displacements and each slab's far face, which DFT holds as they are. r²SCAN+rVV10 in our DFT code (PAW, 480 eV, dipole correction) relaxed up to 6 Å on each side of the interface, and the same atoms of each slab alone, for up to three pairs of endings. The values are those of the pair with the highest work of separation less the cost of its two cuts, which is the potential's less what the bare slabs gain in DFT. Band edges are those of the unstrained bulk crystals in HSE06, plus any spin–orbit shift from r²SCAN in VASP, lined up by the atoms' potentials in each slab's middle, and followed to the interface along any field there.", "check_against_measurements": {"summary": "The valence offsets were compared with published measurements on 103 pairs, whatever face was measured, and the conduction offsets on 40, many of them derived from measured gaps. They were 0.91 and 0.93 eV off (root mean square). Half of the valence offsets were within 0.38 eV, but 19 missed by over 1 eV, and the worst by 3.9 eV. Sorted afterwards, those with a face that is said to be made neutral by a partly filled plane, or with a warning of a field, did no better than predicting no change, and those with a gap of over 6 eV were about 1.2 eV off. The work and the dipole are unchecked. About a fifth of the library was added after this comparison: most of its magnets, ordered alloys and semimetals, every crystal of over 24 atoms, and those with Pr, Nd or a noble gas.", "properties": {"valence offset": {"bar": "missed, with a mean error in a change of 0.92 eV, against a bar of 0.35 and 1.76 for predicting no change", "least_change_taken_as_resolved": "0.95 eV"}, "conduction offset": {"bar": "missed, with a mean error in a change of 0.70 eV, against a bar of 0.35 and 1.42 for predicting no change", "least_change_taken_as_resolved": "0.95 eV"}}}, "known_limit": "Our DFT code often warns that a k-mesh, which is shifted off Γ, lacks the crystal's symmetry. For 107 bulk crystals with that warning, the HSE06 gaps were within 0.1 eV of VASP's. Its effect on the slabs is untested.", "warnings": ["Nothing tests how far the two crystals would react in time, or whether this interface could be grown. Other faces, endings or oxygen contents can give very different values."], "caution": "Some of these results are doubtful; see the notes after them.", "substrate": {"formula": "CdS", "space_group": "F-43m", "lattice_lengths_A": [5.862, 5.862, 5.862], "face": "(111)A", "cells_in_the_ending": 4, "outer_planes_before_relaxing": "Cd₃, S₄ at 0.8 Å", "on_the_relaxed_bare_face": "each element's outermost atom lies at a depth of 0.0 Å for Cd and 0.1 Å for S", "hse06_gap_eV": 2.11, "r2scan_rvv10_gap_without_spin_orbit_coupling_eV": 1.5, "spin_orbit_coupling_included": true, "bare_ionisation_energy_eV": 5.9, "bare_electron_affinity_eV": 3.79}, "film": {"formula": "InSe", "space_group": "R3m", "lattice_lengths_A": [4.022, 4.022, 25.297], "face": "(0001)", "cells_in_the_ending": 1, "outer_planes_before_relaxing": "Se, In at 1.3 Å", "on_the_relaxed_bare_face": "each element's outermost atom lies at a depth of 0.0 Å for Se and 1.2 Å for In", "note": "The lattice lengths are the unstrained crystal's, and the bare levels the strained film's.", "hse06_gap_eV": 1.12, "r2scan_rvv10_gap_without_spin_orbit_coupling_eV": 0.8, "spin_orbit_coupling_included": true, "bare_ionisation_energy_eV": 5.72, "bare_electron_affinity_eV": 4.6}, "fit": "4 cells of InSe(0001) on 4 of CdS(111)A, with [11-20] along [10-1], in 59.5 Å² and 104 atoms; the film is strained by +3.1% and +3.1% in the plane and −2.0% along its normal", "values": {"valence_offset_eV": -0.21, "conduction_offset_eV": -1.2, "work_of_separation_J_per_m2": 0.37, "shortest_distance_across_A": 3.03, "interface_dipole_eV": -0.39, "alignment": "staggered (type II), with the lower conduction edge in InSe and the higher valence edge in CdS"}, "standard_errors": {}, "definitions": {"valence_offset_eV": "The film's valence edge less the substrate's.", "conduction_offset_eV": "The film's conduction edge less the substrate's.", "work_of_separation_J_per_m2": "The energy to part the interface into two relaxed slabs, with the film still strained.", "shortest_distance_across_A": "The shortest distance between an atom of the substrate and one of the film.", "interface_dipole_eV": "How far joining raises the film's levels against the substrate's, from where a common vacuum level puts them."}, "search": ["the learned potential PET-MAD, with D3's dispersion, relaxed 32 placings of 2 pairs of endings, and has a work of separation of 0.41 J/m² for this one", "CdS(111)A is made neutral by a partly filled outer plane, and ends, before relaxing and in 4 cells of its face, in Cd₃, S₄ at 0.8 Å", "InSe ends, before relaxing and in one cell of its face, in Se, In at 1.3 Å"], "other_endings": ["in the same DFT with CdS ending in S, Cd₄ at 2.5 Å, which ranks 0.25 J/m² behind: valence offset +0.63 eV, conduction offset −0.35 eV, dipole −0.28 eV and work of separation 0.23 J/m², with a bare ionisation energy of 6.64 eV for CdS and Se–S nearest across (its joined cell's furthest atom, of S, moved 2.60 Å; less sure, for a rearranged joined cell and a rearranged bare slab)"], "bonding": "shortest distance across 3.03 Å (Se–Cd, the film's atom first); contacts within 1.17 times their covalent radii and 0.7 Å of both atoms' shortest: Se–Cd 5.0 per nm² at 3.03–3.04 Å", "structure": {"cell_A": [[8.29, 0.0, 0.0], [-4.145, 7.179, 0.0], [0.0, 0.0, 60.48]], "symbols": "Cd S S S S Cd Cd Cd Cd S S S S Cd Cd Cd Cd S S S S Cd Cd Cd Cd S S S S Cd Cd Cd Cd S S S S Cd Cd Cd Cd S S S S Cd Cd Cd Cd S S S S Cd Cd Cd Se In In Se Se In In Se Se In In Se Se In In Se Se In In Se Se In In Se Se In In Se Se In In Se Se In In Se Se In In Se Se In In Se Se In In Se", "substrate_atoms": 56, "positions_from_the_learned_potential_A": [[2.06, 1.18, 7.13], [2.07, 5.98, 7.94], [4.05, 2.34, 8.09], [-2.07, 6.07, 8.12], [0.08, 2.34, 8.11], [3.98, 7.07, 9.06], [6.21, 3.57, 8.75], [0.17, 7.08, 9.06], [2.07, 3.78, 9.05], [4.14, 7.18, 11.57], [6.22, 3.59, 11.36], [0.0, 7.18, 11.56], [2.07, 3.6, 11.56], [2.07, 1.2, 12.34], [-0.0, 4.79, 12.34], [6.22, 1.2, 12.34], [4.15, 4.79, 12.34], [2.07, 1.2, 14.88], [-0.0, 4.79, 14.88], [6.22, 1.2, 14.88], [4.15, 4.79, 14.88], [4.15, 2.39, 15.73], [2.07, 5.98, 15.73], [-0.0, 2.39, 15.73], [-2.07, 5.98, 15.73], [4.15, 2.39, 18.26], [2.07, 5.98, 18.26], [-0.0, 2.39, 18.26], [-2.07, 5.98, 18.26], [-2.07, 3.59, 19.11], [-0.0, 0.0, 19.11], [2.07, 3.59, 19.11], [4.15, 0.0, 19.11], [-2.07, 3.59, 21.65], [-0.0, 0.0, 21.65], [2.07, 3.59, 21.65], [4.15, 0.0, 21.65], [0.0, 4.79, 22.5], [2.07, 1.2, 22.5], [4.15, 4.79, 22.5], [6.22, 1.2, 22.5], [0.0, 4.78, 25.04], [2.07, 1.19, 25.01], [4.15, 4.79, 25.01], [6.22, 1.19, 25.01], [2.09, 5.99, 25.91], [4.15, 2.39, 25.81], [-2.09, 5.99, 25.91], [0.0, 2.36, 25.91], [2.26, 6.09, 28.42], [4.15, 2.4, 28.36], [-2.25, 6.09, 28.42], [0.01, 2.19, 28.43], [-1.94, 3.67, 28.68], [0.0, 7.04, 28.67], [1.95, 3.67, 28.67], [2.08, 5.99, 53.35], [6.23, 1.21, 52.15], [6.22, 1.2, 49.35], [-2.07, 5.99, 48.14], [6.22, 1.2, 45.08], [4.15, 0.0, 43.88], [4.15, 0.0, 41.08], [6.22, 1.2, 39.88], [4.15, 0.0, 36.82], [4.15, 2.39, 35.64], [0.01, 2.33, 32.82], [4.15, 0.0, 31.66], [-2.06, 5.99, 53.35], [2.08, 1.21, 52.15], [2.08, 1.2, 49.35], [2.08, 5.99, 48.14], [2.08, 1.2, 45.08], [0.0, 0.0, 43.88], [0.0, 0.0, 41.08], [2.08, 1.2, 39.88], [0.0, 0.0, 36.82], [0.0, 2.39, 35.62], [4.15, 2.4, 32.84], [0.01, 0.01, 31.5], [4.15, 2.4, 53.35], [4.15, 4.8, 52.15], [4.15, 4.79, 49.35], [0.0, 2.4, 48.14], [4.15, 4.79, 45.08], [2.08, 3.59, 43.88], [2.08, 3.59, 41.08], [4.15, 4.79, 39.88], [2.08, 3.59, 36.82], [2.08, 5.99, 35.62], [-2.13, 6.03, 32.82], [2.08, 3.6, 31.66], [0.01, 2.4, 53.35], [0.01, 4.8, 52.15], [0.0, 4.79, 49.35], [4.15, 2.4, 48.14], [0.0, 4.79, 45.08], [-2.07, 3.59, 43.88], [-2.07, 3.59, 41.08], [0.0, 4.79, 39.88], [-2.07, 3.59, 36.82], [-2.07, 5.99, 35.62], [2.14, 6.02, 32.82], [-2.06, 3.6, 31.67]], "relaxed_positions_A": [[2.06, 1.18, 7.13], [2.07, 5.98, 7.94], [4.05, 2.34, 8.09], [-2.07, 6.07, 8.12], [0.08, 2.34, 8.11], [3.98, 7.07, 9.06], [6.21, 3.57, 8.75], [0.17, 7.08, 9.06], [2.07, 3.78, 9.05], [4.14, 7.18, 11.57], [6.22, 3.59, 11.36], [0.0, 7.18, 11.56], [2.07, 3.6, 11.56], [2.07, 1.2, 12.34], [0.0, 4.79, 12.34], [6.22, 1.2, 12.34], [4.15, 4.79, 12.34], [2.07, 1.2, 14.88], [0.0, 4.79, 14.88], [6.22, 1.2, 14.88], [4.15, 4.79, 14.88], [4.15, 2.39, 15.73], [2.07, 5.98, 15.73], [0.0, 2.39, 15.73], [-2.07, 5.98, 15.73], [4.15, 2.39, 18.26], [2.07, 5.98, 18.26], [0.0, 2.39, 18.26], [-2.07, 5.98, 18.26], [-2.07, 3.59, 19.11], [0.0, 0.0, 19.11], [2.07, 3.59, 19.11], [4.15, 0.0, 19.11], [-2.07, 3.59, 21.65], [0.0, 0.0, 21.65], [2.07, 3.59, 21.65], [4.15, 0.0, 21.65], [0.0, 4.79, 22.5], [2.07, 1.2, 22.5], [4.15, 4.79, 22.5], [6.22, 1.2, 22.5], [0.0, 4.78, 25.06], [2.07, 1.19, 25.02], [4.15, 4.79, 25.02], [6.22, 1.19, 25.02], [2.1, 5.99, 25.91], [4.15, 2.39, 25.81], [-2.09, 5.99, 25.91], [0.0, 2.36, 25.91], [2.26, 6.09, 28.45], [4.15, 2.4, 28.39], [-2.26, 6.1, 28.45], [0.01, 2.19, 28.45], [-1.94, 3.67, 28.64], [0.0, 7.03, 28.63], [1.95, 3.67, 28.63], [2.08, 6.0, 53.33], [6.23, 1.21, 52.13], [6.22, 1.2, 49.33], [-2.07, 5.99, 48.12], [6.22, 1.2, 45.06], [4.15, 0.0, 43.86], [4.15, 0.01, 41.06], [6.22, 1.2, 39.86], [4.15, 0.0, 36.8], [4.15, 2.4, 35.62], [0.01, 2.33, 32.8], [4.15, -0.0, 31.67], [-2.06, 6.0, 53.33], [2.08, 1.21, 52.13], [2.08, 1.2, 49.33], [2.08, 5.99, 48.12], [2.08, 1.2, 45.06], [0.01, 0.0, 43.86], [0.0, 0.01, 41.06], [2.08, 1.2, 39.86], [0.01, 0.0, 36.8], [0.0, 2.39, 35.6], [4.15, 2.4, 32.83], [0.01, 0.01, 31.5], [4.16, 2.41, 53.33], [4.15, 4.8, 52.13], [4.15, 4.79, 49.33], [0.0, 2.4, 48.12], [4.15, 4.79, 45.06], [2.08, 3.59, 43.86], [2.08, 3.6, 41.06], [4.15, 4.79, 39.86], [2.08, 3.59, 36.8], [2.08, 5.99, 35.6], [-2.13, 6.02, 32.8], [2.08, 3.6, 31.67], [0.01, 2.41, 53.33], [0.01, 4.8, 52.13], [0.0, 4.79, 49.33], [4.15, 2.4, 48.12], [0.01, 4.79, 45.06], [-2.07, 3.59, 43.86], [-2.07, 3.6, 41.06], [0.0, 4.79, 39.86], [-2.07, 3.59, 36.8], [-2.07, 5.99, 35.6], [2.14, 6.02, 32.8], [-2.06, 3.6, 31.67]], "largest_force_eV_per_A": 0.046}, "notes_on_the_results": {"warnings": ["CdS's bare levels, and so the dipole, are those of its partly filled plane, and may be far from a real surface's. So may the line-up, where the crystals hardly bond."]}, "run_times": ["structure search with the learned potential PET-MAD and D3 (104 atoms): 230 s on 16 vCPUs (AMD EPYC).", "r²SCAN+rVV10 potentials and edges of a bulk crystal in our DFT code, 2 runs (2 to 4 atoms): 8 to 13 s each on 16 vCPUs (Intel Xeon).", "HSE06 band edges of a bulk crystal in our DFT code, 2 runs (2 to 4 atoms): 7 to 13 s each on 16 vCPUs (AMD EPYC, Intel Xeon).", "r²SCAN+rVV10 relaxation of a slab in our DFT code, 5 runs (48 to 104 atoms): 20 to 123 s each on 16 vCPUs (AMD EPYC).", "r²SCAN+rVV10 single point of a slab in our DFT code, 5 runs (48 to 104 atoms): 54 to 459 s each on 16 vCPUs (AMD EPYC, Intel Xeon)."]}